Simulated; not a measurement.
{"formula": "Ta2Mo9", "space_group": "C2/m", "property": "Bader charges", "method": {"name": "r²SCAN, with Bader's analysis of the density", "program": "our DFT code", "known_error": "In our tests on over 100 crystals, our DFT code's and VASP's mean charges of an element differed by 0.01 e in the median, and by about 0.3 e at most, in perchlorates, where our DFT code's match a calculation with all the electrons."}, "notes": ["Sites are numbered by element in the order of the structure's list, and are given only where an element's atoms differ by 0.05 e or more.", "A Bader charge is not an oxidation state: in a salt it's usually smaller, and in an alloy it also counts how the atoms share the space.", "Our own script averages the atoms' charges, and gives any maximum of the density on a bond between two like atoms of a non-metal or metalloid to those atoms.", "Electrons between the atoms, as in an electride, count as an atom's unless the density has a maximum there.", "The values leave out spin–orbit coupling."], "structure": {"cell": {"a": 16.2, "b": 3.173, "c": 7.097, "beta": 105.18}, "sites": [["Ta", "4i", 0.0909, 0, 0.4552], ["Mo", "2a", 0, 0, 0], ["Mo", "4i", 0.1815, 0, 0.9098], ["Mo", "4i", 0.2708, 0, 0.3609], ["Mo", "4i", 0.3619, 0, 0.8205], ["Mo", "4i", 0.4535, 0, 0.2658]], "relaxed_in": "r²SCAN", "starting_structure": "a guess, made by putting other elements into another crystal's structure, and relaxing or resizing it with learned potentials"}, "values": {"mean_charges_e": {"Ta": 0.6, "Mo": -0.13}, "charges_of_unlike_sites_e": {"Mo1": -0.01, "Mo2": 0.0, "Mo3": -0.16, "Mo4": -0.14, "Mo5": -0.3}, "mean_basin_volumes_Å3": {"Ta": 15.1, "Mo": 16.2}}, "ground_state": {"method": "r²SCAN", "program": "our DFT code", "energy_above_hull_meV_per_atom": 1, "magnetic_order": "none"}, "run_times": {"this_property": ["Our DFT code, r²SCAN single point with Bader charges (11 atoms, 560 k-points): 19 s on 16 vCPUs (AMD EPYC)."]}}